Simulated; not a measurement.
{"property": "ideal tensile strength", "host": "TiAl", "host_structure": "L1₀", "load": "tension along [1 1 0]", "series": ["Ideal strengths of L1₀ TiAl", "The ideal strength of L1₀ crystals in tension along [1 1 0]"], "definition": "The crystal is stretched along [1 1 0], which is z, with its atoms and the other five stresses relaxed. The x axis is along [0 0 1]. The ideal strength is the first peak of the true stress against the engineering strain, along a path that keeps the cell's periodicity and the symmetry that the load leaves. It is an upper bound for a crystal with no defects, and real ones usually fail far below it.", "method": "r²SCAN, PBEsol and RPBE each relaxed the crystal and followed its own path, in VASP 6.6.1 (a patched build), in a cell of 2 atoms with 4,500 k-points and Methfessel–Paxton smearing of 0.2 eV. All values are from plane waves to 600 eV and the PAW datasets Ti_sv_GW and Al. Stresses were corrected for the basis's Pulay stress. An optimiser of ours relaxed whatever the load's symmetry leaves free, until what was left should change the stress by about 1% or 0.02 GPa, though a point, even the peak, can be some 6% high where the crystal is about to give way. The highest point was then nudged, within that symmetry, and relaxed again more tightly. A fall of under 2% or 0.12 GPa isn't counted as a peak. The peak is the highest calculated point, so its strain can be off by half a step, and its stress can be about 2% low. The runs had no spin, and at the highest stress a start from parallel moments found no lower state. r²SCAN's path was tested near its highest stress, and further back if it was unstable there. The test took the phonons by finite displacements (Phonopy), at the 16 wavevectors of a supercell of 32 atoms with 128 k-points, and long waves in every direction from the elastic constants under that stress. It misses instabilities at other wavevectors, and any that has healed by that strain. Wavevectors are in the conventional cell's reciprocal vectors. There is no spin–orbit coupling, zero-point motion or temperature.", "known_errors": "On the cases calculated so far, the main method missed its check against published measurements, most of them taken from abstracts or at second hand: the limit in tension should be at least the strength of the best whiskers, nanowires and sheets, and was 2.4 times that at the median of 31 axes. But it was over 10% below in 5, mostly fcc metals along [1 1 0], whose measurements are themselves doubtful. Over all, the order was right in 84% of the pairs whose measurements differ by over 30%. In a sample of cases, a finer k-mesh with less smearing moved most peaks by under 1%, but several metals' by up to 7%. Where a curve pauses, the mesh can also decide whether that pause counts as the first peak, and so change the value severalfold. Single points in a second code, our DFT code, on the same structures gave most peak stresses within 2%, and all over 1 GPa within 6%. A metal's first slope is less certain than its peak. ", "peak_stress_GPa": {"r2SCAN": 10.9, "PBEsol": 10.5, "RPBE": 9.68}, "agreement": "The methods span 1.22 GPa, or 12% of their mean size.", "strain_at_the_peak_percent": {"r2SCAN": 13.9, "PBEsol": 13.8, "RPBE": 13.8}, "how_the_path_ends": {"r2SCAN, PBEsol and RPBE": "The stress passes through a smooth peak."}, "earlier_instability": "In r²SCAN the path becomes unstable at about 7.4% strain and 8.69 GPa, which is 79% of its highest stress, by a soft phonon at q = (0.5, 0.5, 0.5). Beyond that the crystal would leave this path. It may fail there, or turn into a less symmetric form that carries more, which wasn't followed.", "peak_stress_over_modulus_under_this_load_r2SCAN": 0.065, "unstrained_crystal": {"space_group": "P4/mmm (123)", "conventional_cell_to_which_the_indices_refer": {"r2SCAN": {"a_ang": 3.975, "c_ang": 4.062}, "PBEsol": {"a_ang": 3.955, "c_ang": 4.04}, "RPBE": {"a_ang": 4.024, "c_ang": 4.104}}, "modulus_under_this_load_from_the_elastic_constants_r2SCAN_GPa": 169, "the_same_from_a_parabola_through_the_path's_first_three_points_r2SCAN_GPa": 169, "structure_r2SCAN": {"cell_ang": [[0.0, 2.811, 0.0], [0.0, 0.0, 2.811], [4.062, 0.0, 0.0]], "atoms_ang": ["Ti 0.000 0.000 0.000", "Al 2.031 1.405 1.405"]}}, "path_r2SCAN": {"columns": ["strain_percent", "stress_GPa", "energy_meV_per_atom", "volume_change_percent", "strain_along_x_percent", "strain_along_y_percent", "the_Ti–Ti_bond_that_stretches_most_ang"], "rows": ["0.0 | 0.0 | 0.0 | 0.0 | 0.0 | 0.0 | 2.811", "1.0 | 1.63 | 0.8 | 0.5 | -0.4 | -0.1 | 2.839", "2.5 | 3.86 | 5.0 | 1.1 | -1.0 | -0.3 | 2.881", "5.0 | 6.75 | 18.2 | 2.1 | -2.2 | -0.6 | 2.951", "7.5 | 8.74 | 37.0 | 2.8 | -3.7 | -0.7 | 3.022", "10.0 | 10.0 | 59.3 | 3.4 | -5.2 | -0.8 | 3.092", "12.5 | 10.8 | 83.6 | 3.8 | -6.8 | -1.0 | 3.162", "13.9 | 10.9 | 98.0 | 4.0 | -7.8 | -1.0 | 3.203", "15.0 | 10.9 | 108.6 | 4.1 | -8.5 | -1.1 | 3.233", "15.6 | 10.7 | 114.6 | 4.1 | -9.0 | -1.1 | 3.25", "16.2 | 10.3 | 120.6 | 4.0 | -9.6 | -1.1 | 3.268", "17.5 | 8.94 | 131.4 | 3.6 | -11.0 | -0.9 | 3.303"]}, "tests_of_stability_r2SCAN": {"columns": ["strain_percent", "lowest_phonon", "stiffness_of_the_softest_long_wave_GPa"], "rows": ["7.5 | 0.44i THz at q = (0.5, 0.5, 0.5) | 21.0", "10.0 | 2.30i THz at q = (0.5, 0.5, 0.5) | 14.6", "12.5 | 3.10i THz at q = (0.5, 0.5, 0.5) | 6.1"]}, "path_PBEsol_strain_percent_and_stress_GPa": "0.0 0.0; 1.0 1.49; 2.5 3.52; 5.0 6.16; 7.5 8.13; 10.0 9.52; 12.5 10.4; 13.8 10.5; 15.0 10.4; 15.6 10.3; 16.2 9.9; 17.5 8.71", "path_RPBE_strain_percent_and_stress_GPa": "0.0 0.0; 1.0 1.42; 2.5 3.37; 5.0 5.91; 7.5 7.69; 10.0 8.88; 12.5 9.59; 13.8 9.68; 15.0 9.59; 15.6 9.44; 16.2 9.11; 17.5 8.12", "at_the_highest_stress_r2SCAN": {"space_group": "Pmmm (47)", "stresses_xx_yy_zz_yz_xz_xy_GPa_tension_positive": [-0.02, -0.02, 10.9, 0.0, 0.0, 0.0], "bonds_in_the_cell_with_their_lengths_unstrained_and_here_ang": ["1 Ti–Ti: 2.81 to 3.20", "1 Al–Al: 2.81 to 3.20", "8 Ti–Al: 2.84 to 2.83", "1 Ti–Ti: 2.81 to 2.78", "1 Al–Al: 2.81 to 2.78"], "structure": {"cell_ang": [[0.0, 2.782, 0.0], [0.0, 0.0, 3.203], [3.746, 0.0, 0.0]], "atoms_ang": ["Ti 0.000 0.000 0.000", "Al 1.873 1.391 1.601"]}}, "run_times": ["r²SCAN relaxation of the crystal, in VASP (2 atoms): 382 s on 16 vCPUs (AMD EPYC).", "r²SCAN relaxations along the path, in VASP (2 atoms): 1,277 s on 16 vCPUs (AMD EPYC).", "r²SCAN single point at the peak, and a trial of moments, in VASP (2 atoms): 337 s on 16 vCPUs (AMD EPYC).", "r²SCAN phonons and stiffness of the unstrained crystal, in VASP (32 atoms): 2,165 s on 32 vCPUs (AMD EPYC).", "r²SCAN phonons and stiffness of the strained crystal, in VASP, 3 runs (32 atoms): 3,833 to 4,208 s each on 32 vCPUs (AMD EPYC, Intel Xeon).", "PBEsol relaxation of the crystal, in VASP (2 atoms): 45 s on 16 vCPUs (AMD EPYC).", "PBEsol relaxations along the path, in VASP (2 atoms): 428 s on 16 vCPUs (AMD EPYC).", "RPBE relaxation of the crystal, in VASP (2 atoms): 51 s on 16 vCPUs (AMD EPYC).", "RPBE relaxations along the path, in VASP (2 atoms): 340 s on 16 vCPUs (Intel Xeon)."]}